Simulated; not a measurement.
{"series": "Selective deposition: MoO₂Cl₂ [dichlorodioxomolybdenum] on a layer of each inhibitor on methylated amorphous SiO₂ (a model of SiOCH), with 2.8 Si–CH₃ and 1.4 OH per nm²", "what_changes": "the inhibitor", "about": "These values are gathered from the members' own records, and the series may have further members that aren't given here. A pair of members is compared in the methods that have both. The methods disagree on it if two put it in opposite orders, each by more than any stated margin, and it's otherwise too close to tell if one is within that margin. Signs are counted likewise. A percentage is null where the mean size is within the margin. Agreement between methods doesn't show that they're right.", "quantities": [{"quantity": "the whole precursor's adsorption energy on the full layer, in eV", "methods_and_checks": ["Plane-wave PAW DFT on slabs in the DFT code. Learned potentials proposed the structures, r²SCAN+rVV10 converged them, and any other method is a single point on those. Energies have no zero-point terms. Each member has the fastest of its searched reactions, by transition-state theory at 250 °C and 10 Pa, so the sort can change along the series. A product can fall back until its by-product leaves, or until a further step uses it up, which is assumed to take a second. An H atom that splits off an arriving molecule on a metal is assumed not to return. The layer is one packing in a small periodic cell, on an ideal slab, and a missing molecule repeats in every cell. A real layer has a range of gaps, and boundaries and dirt, and can spread aside to make room. A co-reactant can also change it, as by hydrolysing a silane's remaining ligands. So these numbers don't say whether a real film grows. No barrier in a layer has been checked against a measurement. Forty cases on layers were searched again, from another seed and with twice the effort. In r²SCAN+rVV10, 76 bound states moved by 0.06 eV on average (5% of the binding), and three were lower by 0.2 to 0.9 eV. 126 reactions' tops moved by 0.15 eV (13% of their mean distance from the gas's level): 12 were lower by 0.2 to 1.3 eV, and 14 higher by 0.2 to 1.0. So the fastest rate at 250 °C moved over a hundredfold on 17 of 75 faces. Both searches share their potentials and their rules for sites, and can miss the same path. These are calculated steps on ideal slabs, and no forecast of whether or where a film grows, even where the methods agree. A rule that we built on such steps called 22 of 50 published cases of selective deposition rightly (44%), where always saying “no selectivity” gets 25."], "members": [{"member": "AcOH [acetic acid]", "r²SCAN+rVV10": -0.57, "rev-vdW-DF2": -0.43, "optB88-vdW": -0.62, "HSE06-D3(BJ)": -0.65, "ωB97M-V": -0.6}, {"member": "BuPO₃H₂ [butylphosphonic acid]", "r²SCAN+rVV10": -0.92, "rev-vdW-DF2": -0.85, "optB88-vdW": -0.98, "HSE06-D3(BJ)": -1.09, "ωB97M-V": -0.92}, {"member": "Si(nPr)(OMe)₃ [trimethoxy(propyl)silane]", "r²SCAN+rVV10": -0.58, "rev-vdW-DF2": -0.43, "optB88-vdW": -0.56, "HSE06-D3(BJ)": -0.55, "ωB97M-V": -0.58}, {"member": "SiMe₂(NMe₂)₂ [bis(dimethylamino)dimethylsilane]", "r²SCAN+rVV10": -0.5, "rev-vdW-DF2": -0.43, "optB88-vdW": -0.64, "HSE06-D3(BJ)": -0.68}, {"member": "SiMe₃(NMe₂) [(dimethylamino)trimethylsilane]", "r²SCAN+rVV10": -0.47, "rev-vdW-DF2": -0.42, "optB88-vdW": -0.63, "HSE06-D3(BJ)": -0.66, "ωB97M-V": -0.49}]}, {"quantity": "the energy of the fastest reaction's top on the full layer, from the reactants, in eV", "methods_and_checks": ["Plane-wave PAW DFT on slabs in the DFT code. Learned potentials proposed the structures, r²SCAN+rVV10 converged them, and any other method is a single point on those. Energies have no zero-point terms. Each member has the fastest of its searched reactions, by transition-state theory at 250 °C and 10 Pa, so the sort can change along the series. A product can fall back until its by-product leaves, or until a further step uses it up, which is assumed to take a second. An H atom that splits off an arriving molecule on a metal is assumed not to return. The layer is one packing in a small periodic cell, on an ideal slab, and a missing molecule repeats in every cell. A real layer has a range of gaps, and boundaries and dirt, and can spread aside to make room. A co-reactant can also change it, as by hydrolysing a silane's remaining ligands. So these numbers don't say whether a real film grows. No barrier in a layer has been checked against a measurement. Forty cases on layers were searched again, from another seed and with twice the effort. In r²SCAN+rVV10, 76 bound states moved by 0.06 eV on average (5% of the binding), and three were lower by 0.2 to 0.9 eV. 126 reactions' tops moved by 0.15 eV (13% of their mean distance from the gas's level): 12 were lower by 0.2 to 1.3 eV, and 14 higher by 0.2 to 1.0. So the fastest rate at 250 °C moved over a hundredfold on 17 of 75 faces. Both searches share their potentials and their rules for sites, and can miss the same path. These are calculated steps on ideal slabs, and no forecast of whether or where a film grows, even where the methods agree. A rule that we built on such steps called 22 of 50 published cases of selective deposition rightly (44%), where always saying “no selectivity” gets 25."], "members": [{"member": "AcOH [acetic acid]", "note": "O–H* + MoO₂Cl₂ → O–MoO₂Cl* + HCl.", "r²SCAN+rVV10": 0.66, "rev-vdW-DF2": 0.73, "optB88-vdW": 0.52, "HSE06-D3(BJ)": 0.54, "ωB97M-V": 0.72}, {"member": "BuPO₃H₂ [butylphosphonic acid]", "note": "[C₄H₉O₃P]H* + MoO₂Cl₂ → [C₄H₉O₃P]MoO₂Cl* + HCl, where the inhibitor's group is in square brackets. Its top is a constrained structure, and no saddle.", "rev-vdW-DF2": -0.32, "optB88-vdW": -0.46, "HSE06-D3(BJ)": -0.48, "ωB97M-V": -0.28}, {"member": "Si(nPr)(OMe)₃ [trimethoxy(propyl)silane]", "note": "O–H* + MoO₂Cl₂ → O–MoO₂Cl* + HCl.", "r²SCAN+rVV10": 0.6, "rev-vdW-DF2": 0.7, "optB88-vdW": 0.47, "HSE06-D3(BJ)": 0.48, "ωB97M-V": 0.65}, {"member": "SiMe₂(NMe₂)₂ [bis(dimethylamino)dimethylsilane]", "note": "O–H* + MoO₂Cl₂ → O–MoO₂Cl* + HCl.", "r²SCAN+rVV10": 0.64, "rev-vdW-DF2": 0.72, "optB88-vdW": 0.49, "HSE06-D3(BJ)": 0.52}, {"member": "SiMe₃(NMe₂) [(dimethylamino)trimethylsilane]", "note": "O–H* + MoO₂Cl₂ → O–MoO₂Cl* + HCl.", "r²SCAN+rVV10": 0.64, "rev-vdW-DF2": 0.73, "optB88-vdW": 0.5, "HSE06-D3(BJ)": 0.54, "ωB97M-V": 0.7}]}]}